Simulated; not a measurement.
{"title": "Diffusion of Au through Ti₂AlC, as an interstitial", "series": ["Au in conducting carbides, between the sites", "Guests in Ti₂AlC, between the sites"], "method": "Plane-wave PAW DFT in our DFT code, in a neutral periodic cell of the ideal crystal, of fixed size, at 0 K, with no zero-point energy or spin–orbit coupling. The learned potential PET-OMat-S 1.0 proposed starting structures, and gives none of the values. r²SCAN relaxed them with quicker settings: a 2×2×2 k-mesh, a smearing of 0.2 eV, coarser grids, larger cores for a host's late metals, and plane waves that fade out around 390 eV. r²SCAN's energies are single points at those structures, on a 6×6×5 mesh (interpolated from a coarser one) with that cutoff at 450 eV and a search for lower electronic and magnetic states, and are extrapolated from a smearing of 0.1 eV to none. PBEsol, RPBE and optB86b-vdW gave single points on the coarse mesh, with spin only where r²SCAN has moments and with those structures stretched to each one's own lattice, and take r²SCAN's correction for the mesh.", "search": "The potential found 20 forms and tried 70 paths between them. r²SCAN then made 14 relaxations, screened the saddles that could matter by single points, and made 8 climbing-image elastic bands, from bent starts. No saddle's vibrations were calculated. The search lets the guest push out a host atom that stays near, but adds no other defect to the ideal crystal. This is diffusion through the perfect lattice, while in a real film grain boundaries are often much faster.", "definitions": "The migration barrier is the highest saddle of the lowest path found on which the guest can travel without end, over the defect's lowest form. The highest saddle over the guest's own element is the solution energy plus the barrier. The guest comes from face-centred cubic Au. The host's formation energy takes its carbon from diamond. A relaxation volume is by how much the defect would swell the crystal at a fixed shape (which the bulk modulus also assumes), and directions are on the conventional cell's three axes.", "known_errors": "Interstitials' barriers in compounds haven't been checked against measurements. In tests, a final mesh 1.6 times as dense moved 9 barriers by 0.01 eV on average (0.4% of their size, and 0.03 eV at most), and 21 vacancies' formation energies by 0.03 eV on average (1.4% of their size, and 0.13 eV at most). Cells of twice the size moved 14 barriers by 0.09 eV on average (3.0% of their size, and 0.39 eV at most), and 12 vacancies' formation energies by 0.07 eV on average (2.3% of their size, and 0.29 eV at most). VASP in our DFT code's place moved 7 barriers by 0.01 eV on average (0.3% of their size, and 0.02 eV at most), and 4 vacancies' formation energies by 0.01 eV on average (0.3% of their size, and 0.02 eV at most). The search can miss a lower path or form. Of 53 routes that a test searched again, twice as hard and with other potentials, 4 ended with a saddle or a resting form over 0.1 eV lower, and 2 with one that much higher, by up to 23% of the barrier. ", "host": {"name": "Ti₂AlC", "structure": "layered MAX phase", "space_group": "P6_3/mmc (194)", "r²SCAN lattice constants, Å": [3.055, 3.055, 13.717], "r²SCAN bulk modulus, GPa": 147, "supercell": "128 sites, at least 12.22 Å from their images", "formation energy, eV per atom": {"r²SCAN": -0.83, "PBEsol": -0.77, "RPBE": -0.74, "optB86b-vdW": -0.77}, "r²SCAN mean Bader charges, e": {"Ti": 1.45, "Al": -0.82, "C": -2.07}}, "values": {"migration barrier, eV": {"r²SCAN": 0.31, "PBEsol": 0.28, "RPBE": 0.25, "optB86b-vdW": 0.25}, "solution energy, eV": {"r²SCAN": 0.11, "PBEsol": 0.16, "RPBE": 0.24, "optB86b-vdW": 0.19}, "highest saddle over the guest's own element, eV": {"r²SCAN": 0.42, "PBEsol": 0.45, "RPBE": 0.5, "optB86b-vdW": 0.44}, "directions": "That barrier is for travel within the (0 0 1) plane or any equivalent.", "migration barrier in all three dimensions (an upper bound), eV": {"r²SCAN": 8.89, "PBEsol": 8.57, "RPBE": 8.21, "optB86b-vdW": 8.42}, "agreement": "r²SCAN, PBEsol, RPBE and optB86b-vdW put the migration barrier from 0.25 to 0.31 eV, a spread of 19% of r²SCAN's value."}, "rates": {"about": "Each is log₁₀ of a rate in s⁻¹, as ν exp(−E/kT) with that functional's energy. ν is 0.89 THz, the frequency in a sine-shaped well of the limiting hop's r²SCAN height, length and mass. That leaves out the entropy and the number of equivalent hops, which can add two or more decades, and an error of 0.1 eV is 0.75 decades at 400 °C. Where the barrier is under a few kT, this law doesn't hold.", "one interstitial's passages over the highest saddle": {"100 °C": {"r²SCAN": 7.8, "PBEsol": 8.1, "RPBE": 8.5, "optB86b-vdW": 8.5}, "400 °C": {"r²SCAN": 9.6, "PBEsol": 9.8, "RPBE": 10.1, "optB86b-vdW": 10.1}, "800 °C": {"r²SCAN": 10.5, "PBEsol": 10.6, "RPBE": 10.8, "optB86b-vdW": 10.8}}}, "the lowest form, in r²SCAN": {"form": "The guest lies off the sites, 1.75 Å from the nearest.", "guest's nearest atoms' distances, Å": {"Al": [2.35, 2.36, 2.36], "Ti": [2.87, 2.87, 2.88, 2.89, 2.89, 2.89]}, "guest's Bader charge, e": -2.96, "guest's Bader volume, Å³": 30.2, "guest's moment, μB": 0.0, "relaxation volume, Å³": 15.4, "atoms around the guest (x y z from it, Å)": "Al 0.33 -2.33 0.00; Al -2.17 0.92 0.00; Al 1.82 1.50 0.00; Ti 1.52 -0.87 2.27; Ti 1.52 -0.87 -2.27; Ti -1.55 -0.88 2.27; Ti -0.03 1.78 2.27; Ti -1.55 -0.88 -2.27; Ti -0.03 1.78 -2.27; C -0.02 0.01 3.42; C -0.02 0.01 -3.42"}, "the highest saddle, in r²SCAN": {"on a hop in which": "the guest moves 3.09 Å", "guest's nearest atoms' distances, Å": {"Al": [2.32, 2.59, 2.61], "Ti": [2.62, 2.62]}, "guest's moment, μB": 0.0, "relaxation volume, Å³": 14.4, "atoms around the guest (x y z from it, Å)": "Al -1.98 1.20 0.00; Al 1.01 -2.38 0.00; Al 2.59 0.37 0.00; Ti 1.02 -0.55 2.34; Ti 1.02 -0.56 -2.34; Ti -2.09 -0.53 -2.26; Ti -2.09 -0.53 2.26; Al -2.07 -2.36 0.00; Ti -0.56 2.13 -2.26; Ti -0.56 2.13 2.26; Al 1.03 3.03 0.00"}, "path": {"about": "Energies here are r²SCAN's with the quicker settings, over form A, which is the lowest with the final ones. These hops can be repeated without end, and each round advances the guest by 2.65 Å along [1 -1 0] on average.", "forms": {"A": {"energy, eV": 0.0, "form": "The guest lies off the sites, 1.75 Å from the nearest."}}, "hops": [{"from": "A", "to": "A", "in which": "the guest moves 3.09 Å", "top, eV": 0.31}]}, "run_times": ["r²SCAN relaxation of the perfect supercell, in our DFT code (128 atoms): 74 s on 16 vCPUs (AMD EPYC).", "r²SCAN single points at the full cutoff, on the fine mesh with a search for lower electronic states, and on the coarse mesh, in our DFT code, 5 runs (128 to 129 atoms): 387 to 1,215 s each on 32 vCPUs (AMD EPYC, Intel Xeon).", "single points in PBEsol, RPBE, optB86b-vdW, in our DFT code, 2 runs (128 to 129 atoms): 131 to 1,750 s each on 8 vCPUs (AMD EPYC, AMD EPYC 9755).", "relaxations of a reference crystal or molecule in each functional, in our DFT code, 10 runs (1 to 8 atoms): 5 to 40 s each on 8 vCPUs (AMD EPYC, Intel Xeon).", "a search for forms and paths with the learned potential PET-OMat-S 1.0, which only proposes structures (129 atoms): 1,203 s on 8 vCPUs (Intel Xeon).", "a stretch of the search for the lowest path, which is many r²SCAN relaxations and elastic bands, in our DFT code, 5 runs (129 atoms): 3 to 5,998 s each on 16 vCPUs (AMD EPYC, Intel Xeon)."]}